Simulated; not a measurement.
{"series": "The slip by [1 0 0] on (0 0 1) in fluorite-type CoSi2, by biaxial strain", "what_changes": "the biaxial strain", "about": "These values are gathered from the members' own records, and the series may have further members that aren't given here. A pair of members is compared in the methods that have both. The methods disagree on it if two put it in opposite orders, each by more than any stated margin, and it's otherwise too close to tell if one is within that margin. Signs are counted likewise. A percentage is null where the mean size is within the margin. Agreement between methods doesn't show that they're right.", "quantities": [{"quantity": "the highest energy on the straight path, in mJ/m²", "methods_and_checks": [{"for": ["−2% of biaxial strain", "+2% of biaxial strain"], "about": "r²SCAN relaxed a member in the DFT code, with plane waves and PAW, and any other functional is a single point on that structure, scaled to its own volume but for HSE06 and TASK. The strain lies in the fault's plane, and the crystal is free along the normal. The energy of slip hasn't been checked against measurements. The effect of strain or of carriers hasn't been checked against measurements."}, {"for": ["none"], "about": "r²SCAN relaxed a member in the DFT code, with plane waves and PAW, and any other functional is a single point on that structure, scaled to its own volume but for HSE06 and TASK. The energy of slip hasn't been checked against measurements."}], "members": [{"member": "−2% of biaxial strain", "r2SCAN": 2231.0, "PBEsol": 2133.0, "RPBE": 1864.0, "LDA": 2208.0}, {"member": "none", "r2SCAN": 2098.0, "PBEsol": 2000.0, "RPBE": 1750.0, "LDA": 2066.0}, {"member": "+2% of biaxial strain", "r2SCAN": 1954.0, "PBEsol": 1852.0, "RPBE": 1620.0, "LDA": 1908.0}], "agreement": {"margin": 5.0, "all methods": {"on_each_member's_sign": {"agree": 3, "disagree": 0}, "on_each_pair's_order": {"agree": 3, "disagree": 0}}, "PBEsol against r2SCAN": {"on_each_member's_sign": {"agree": 3, "disagree": 0}, "on_each_pair's_order": {"agree": 3, "disagree": 0}, "mean_difference": -99.3, "mean_absolute_difference_as_percent_of_the_mean_size": 4.7, "mean_absolute_difference_in_changes_between_members_as_percent_of_their_mean_size": 1.4}, "RPBE against r2SCAN": {"on_each_member's_sign": {"agree": 3, "disagree": 0}, "on_each_pair's_order": {"agree": 3, "disagree": 0}, "mean_difference": -350.0, "mean_absolute_difference_as_percent_of_the_mean_size": 16.7, "mean_absolute_difference_in_changes_between_members_as_percent_of_their_mean_size": 11.9}, "LDA against r2SCAN": {"on_each_member's_sign": {"agree": 3, "disagree": 0}, "on_each_pair's_order": {"agree": 3, "disagree": 0}, "mean_difference": -33.7, "mean_absolute_difference_as_percent_of_the_mean_size": 1.6, "mean_absolute_difference_in_changes_between_members_as_percent_of_their_mean_size": 8.3}}}, {"quantity": "the highest energy on the path that relaxes sideways, in mJ/m²", "methods_and_checks": [{"for": ["none"], "about": "r²SCAN relaxed a member in the DFT code, with plane waves and PAW, and any other functional is a single point on that structure, scaled to its own volume but for HSE06 and TASK. The energy of slip hasn't been checked against measurements."}, {"for": ["+2% of biaxial strain"], "about": "r²SCAN relaxed a member in the DFT code, with plane waves and PAW, and any other functional is a single point on that structure, scaled to its own volume but for HSE06 and TASK. The strain lies in the fault's plane, and the crystal is free along the normal. The energy of slip hasn't been checked against measurements. The effect of strain or of carriers hasn't been checked against measurements."}], "members": [{"member": "none", "r2SCAN": 2030.0, "PBEsol": 1921.0, "RPBE": 1680.0, "LDA": 1987.0}, {"member": "+2% of biaxial strain", "r2SCAN": 1879.0, "PBEsol": 1762.0, "RPBE": 1547.0, "LDA": 1821.0}], "agreement": {"margin": 5.0, "all methods": {"on_each_member's_sign": {"agree": 2, "disagree": 0}, "on_each_pair's_order": {"agree": 1, "disagree": 0}}, "PBEsol against r2SCAN": {"on_each_member's_sign": {"agree": 2, "disagree": 0}, "on_each_pair's_order": {"agree": 1, "disagree": 0}, "mean_difference": -113.0, "mean_absolute_difference_as_percent_of_the_mean_size": 5.8, "mean_absolute_difference_in_changes_between_members_as_percent_of_their_mean_size": 5.3}, "RPBE against r2SCAN": {"on_each_member's_sign": {"agree": 2, "disagree": 0}, "on_each_pair's_order": {"agree": 1, "disagree": 0}, "mean_difference": -341.0, "mean_absolute_difference_as_percent_of_the_mean_size": 17.4, "mean_absolute_difference_in_changes_between_members_as_percent_of_their_mean_size": 11.9}, "LDA against r2SCAN": {"on_each_member's_sign": {"agree": 2, "disagree": 0}, "on_each_pair's_order": {"agree": 1, "disagree": 0}, "mean_difference": -50.5, "mean_absolute_difference_as_percent_of_the_mean_size": 2.6, "mean_absolute_difference_in_changes_between_members_as_percent_of_their_mean_size": 9.9}}}]}